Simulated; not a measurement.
{"formula": "Sr2MnN3", "space_group": "Cmce", "property": "a calculation that gave no result", "of": {"calculation": "magnetocrystalline anisotropy", "settings": {"functional": "r2SCAN", "self-consistent": false}}, "method": {"name": "magnetocrystalline anisotropy, for the crystal as relaxed in r²SCAN", "program": "dft"}, "notes": ["The remaining notes are on the crystal's structure and ground state.", "r²SCAN can choose the wrong magnetic order, or give one to a crystal that really has none."], "caution": "The crystal's structure or ground state is in some doubt; see the notes after the results.", "structure": {"cell": {"a": 5.578, "b": 10.903, "c": 12.208}, "sites": [["Sr", "8f", 0, 0.0569, 0.1448], ["Sr", "8f", 0, 0.1402, 0.5777], ["Mn", "8f", 0, 0.2457, 0.3355], ["N", "8e", 0.25, 0.281, 0.25], ["N", "8f", 0, 0.089, 0.366], ["N", "8f", 0, 0.1606, 0.9507]], "relaxed_in": "r²SCAN", "starting_structure": "a guess, made by putting other elements into another crystal's structure, and relaxing or resizing it with learned potentials"}, "ground_state": {"method": "r²SCAN", "program": "dft", "energy_above_hull_meV_per_atom": 8, "magnetic_order": "antiferromagnetic"}, "notes_on_the_results": {"notes": ["The anisotropy is not settled, since the spins' response to spin–orbit coupling comes out unstable. An unstable response may be the method's fault, or the calculated collinear order may be no minimum.", "The remaining notes are on the crystal's structure and ground state.", "The crystal's relaxation began in space group C2/c with 24 atoms in the primitive cell, and ended within 0.03 Å of the higher symmetry of space group Cmce.", "The crystal lies 8 meV per atom above another structure of this formula, one built by analogy with a form of Sr₂CrN₃, in space group P-1.", "Without a U, the gap in r²SCAN of a compound with moments on an open d shell can be several times too narrow."]}, "run_times": {"this_calculation": ["r²SCAN single point with force-theorem magnetic anisotropy, stopped by an error, 3 runs (24 atoms, 75 k-points, spin-polarised): 2.0 to 2.9 min each on 16 vCPUs (AMD EPYC), summing to 7.0 min."]}}